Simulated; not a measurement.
{"series": "Adsorption of H2O on bare HfO₂", "what_changes": "its form and face", "about": "These values are gathered from the members' own records, and the series may have further members that aren't given here. A pair of members is compared in the methods that have both. The methods disagree on it if two put it in opposite orders, each by more than any stated margin, and it's otherwise too close to tell if one is within that margin. Signs are counted likewise. A percentage is null where the mean size is within the margin. Agreement between methods doesn't show that they're right.", "quantities": [{"quantity": "adsorption energy, in eV", "methods_and_checks": ["Plane-wave PAW DFT, with one adsorbate in a periodic slab's cell. A learned potential proposed the poses, r²SCAN+rVV10 relaxed the best, and the other functionals took its lowest structure, which they relaxed again on metals and left as it was elsewhere, so another form may be lower in them. Each value is for the lowest structure found in which the adsorbate stays whole, counted from the clean slab and the free adsorbate, and is negative for binding. A member that reacted in every start, or in effect in its lowest structure, is missing. Reactions weren't searched for and no barrier was calculated, so a member with no remark on a lower product may be only metastable too. Members can also differ in their cell, as each one's coverage shows, and unlike surfaces in their slab's thickness and in how fully they're ended."], "members": [{"member": "bare monoclinic HfO₂(-111)", "note": "0.8 per nm²; O bonded to the surface's Hf at 2.22 Å, hydrogen-bonded; the search also met a lower product of a reaction, at -1.67 eV in r²SCAN+rVV10", "r²SCAN+rVV10": -1.45, "rev-vdW-DF2": -1.27, "RPBE-D3": -1.08, "HSE06-D3": -1.35, "ωB97M-V": -1.4}, {"member": "bare monoclinic HfO₂(001)", "note": "0.9 per nm²; O bonded to the surface's Hf at 2.30 Å, hydrogen-bonded; counted from a metastable form of the clean slab; the search also met a lower product of a reaction, at -2.58 eV in r²SCAN+rVV10", "r²SCAN+rVV10": -1.64, "rev-vdW-DF2": -1.41, "RPBE-D3": -1.13, "HSE06-D3": -1.51, "ωB97M-V": -1.61}, {"member": "bare amorphous HfO₂", "note": "0.8 per nm²; O bonded to the surface's Hf at 2.19 Å, hydrogen-bonded; the search also met a lower product of a reaction, at -1.89 eV in r²SCAN+rVV10; its class is unchecked against measurements", "r²SCAN+rVV10": -1.79, "rev-vdW-DF2": -1.58, "RPBE-D3": -1.4, "HSE06-D3": -1.7, "ωB97M-V": -1.73}], "agreement": {"margin": 0.05, "all methods": {"on_each_member's_sign": {"agree": 3, "disagree": 0}, "on_each_pair's_order": {"agree": 2, "disagree": 0, "too_close_to_tell": 1}}, "rev-vdW-DF2 against r²SCAN+rVV10": {"on_each_member's_sign": {"agree": 3, "disagree": 0}, "on_each_pair's_order": {"agree": 3, "disagree": 0}, "mean_difference": 0.207, "mean_absolute_difference_as_percent_of_the_mean_size": 12.7, "mean_absolute_difference_in_changes_between_members_as_percent_of_their_mean_size": 14.7}, "RPBE-D3 against r²SCAN+rVV10": {"on_each_member's_sign": {"agree": 3, "disagree": 0}, "on_each_pair's_order": {"agree": 2, "disagree": 0, "too_close_to_tell": 1}, "mean_difference": 0.423, "mean_absolute_difference_as_percent_of_the_mean_size": 26.0, "mean_absolute_difference_in_changes_between_members_as_percent_of_their_mean_size": 41.2}, "HSE06-D3 against r²SCAN+rVV10": {"on_each_member's_sign": {"agree": 3, "disagree": 0}, "on_each_pair's_order": {"agree": 3, "disagree": 0}, "mean_difference": 0.107, "mean_absolute_difference_as_percent_of_the_mean_size": 6.6, "mean_absolute_difference_in_changes_between_members_as_percent_of_their_mean_size": 11.8}, "ωB97M-V against r²SCAN+rVV10": {"on_each_member's_sign": {"agree": 3, "disagree": 0}, "on_each_pair's_order": {"agree": 3, "disagree": 0}, "mean_difference": 0.0467, "mean_absolute_difference_as_percent_of_the_mean_size": 2.9, "mean_absolute_difference_in_changes_between_members_as_percent_of_their_mean_size": 8.8}}}]}